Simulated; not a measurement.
{"series": "The 180° wall on (100), with the tetragonal pattern kept and the polar layers in register, moving so that each oxygen stays within its own tetrahedron of cations, in Hf₀.₅Zr₀.₅O₂ (ordered, in planes that alternate along c), on its own relaxed lattice, with a defect at (0.25, 0.25, 0.25) of the non-polar parent's cell, in a supercell of 192 sites", "what_changes": "the defect", "about": "These values are gathered from the members' own records, and the series may have further members that aren't given here. A pair of members is compared in the methods that have both. The methods disagree on it if two put it in opposite orders, each by more than any stated margin, and it's otherwise too close to tell if one is within that margin. Signs are counted likewise. A percentage is null where the mean size is within the margin. Agreement between methods doesn't show that they're right.", "quantities": [{"quantity": "the defect's binding energy to the wall, in eV", "methods_and_checks": ["Plane-wave PAW DFT at 0 K in the DFT code. The structures are r²SCAN+rVV10's, and the other methods are single points on those, scaled to their own lattices. No measured binding energy was found. In cells of 1.5 to 2.25 times the area, those of 54 cases in wurtzites changed on average by 7% of their mean size (one more took another form), three in PbTiO₃ by 27% and nine in HfO₂ by 23%."], "members": [{"member": "N in place of O, with a charge of −1", "note": "A free wall's step shifts one domain by 0.6 Å against the other. The fixed cell hinders that, which favours places midway through a step. The clean barrier in this cell is 11% below that of the same wall in its narrowest cell, for equal areas.", "r²SCAN+rVV10": -0.018, "r²SCAN": -0.026, "PBEsol": -0.018, "LDA": -0.011, "HSE06": -0.018}, {"member": "a vacancy of O, neutral", "note": "A free wall's step shifts one domain by 0.6 Å against the other. The fixed cell hinders that, which favours places midway through a step. The clean barrier in this cell is 11% below that of the same wall in its narrowest cell, for equal areas.", "r²SCAN+rVV10": 0.015, "r²SCAN": 0.008, "PBEsol": 0.002, "LDA": 0.009, "HSE06": 0.005}, {"member": "a vacancy of O, with a charge of +2", "note": "The potential steps by 0.03 V at the wall, and the periodic cell distorts that, which can move this charged defect's energies by about 0.03 eV. From 1 of its places all or part of the flat wall leant or moved, as it relaxed or in the search for lower forms. A free wall's step shifts one domain by 0.6 Å against the other. The fixed cell hinders that, which favours places midway through a step. The clean barrier in this cell is 11% below that of the same wall in its narrowest cell, for equal areas.", "r²SCAN+rVV10": 0.549, "r²SCAN": 0.534, "PBEsol": 0.48, "LDA": 0.49, "HSE06": 0.495}], "agreement": {"margin": 0.02, "all methods": {"on_each_member's_sign": {"agree": 1, "disagree": 0, "too_close_to_tell": 2}, "on_each_pair's_order": {"agree": 2, "disagree": 0, "too_close_to_tell": 1}}, "r²SCAN against r²SCAN+rVV10": {"on_each_member's_sign": {"agree": 1, "disagree": 0, "too_close_to_tell": 2}, "on_each_pair's_order": {"agree": 3, "disagree": 0}, "mean_difference": -0.01, "mean_absolute_difference_as_percent_of_the_mean_size": 5.2, "mean_absolute_difference_in_changes_between_members_as_percent_of_their_mean_size": 1.4}, "PBEsol against r²SCAN+rVV10": {"on_each_member's_sign": {"agree": 1, "disagree": 0, "too_close_to_tell": 2}, "on_each_pair's_order": {"agree": 2, "disagree": 0, "too_close_to_tell": 1}, "mean_difference": -0.0273, "mean_absolute_difference_as_percent_of_the_mean_size": 14.1, "mean_absolute_difference_in_changes_between_members_as_percent_of_their_mean_size": 12.2}, "LDA against r²SCAN+rVV10": {"on_each_member's_sign": {"agree": 1, "disagree": 0, "too_close_to_tell": 2}, "on_each_pair's_order": {"agree": 2, "disagree": 0, "too_close_to_tell": 1}, "mean_difference": -0.0193, "mean_absolute_difference_as_percent_of_the_mean_size": 12.4, "mean_absolute_difference_in_changes_between_members_as_percent_of_their_mean_size": 11.6}, "HSE06 against r²SCAN+rVV10": {"on_each_member's_sign": {"agree": 1, "disagree": 0, "too_close_to_tell": 2}, "on_each_pair's_order": {"agree": 3, "disagree": 0}, "mean_difference": -0.0213, "mean_absolute_difference_as_percent_of_the_mean_size": 11.0, "mean_absolute_difference_in_changes_between_members_as_percent_of_their_mean_size": 9.5}}}, {"quantity": "the barrier of the step through the defect, as the mean of its two directions, less the clean wall's, in eV", "methods_and_checks": ["Plane-wave PAW DFT at 0 K in the DFT code. The structures are r²SCAN+rVV10's, and the other methods are single points on those, scaled to their own lattices. These barriers are for a periodic cell, and none has been checked against a measurement. In AlN eight defects' effects on one changed by 100% of their mean size, on average, in a cell of twice the area."], "members": [{"member": "N in place of O, with a charge of −1", "note": "A free wall's step shifts one domain by 0.6 Å against the other. The fixed cell hinders that, which favours places midway through a step. The clean barrier in this cell is 11% below that of the same wall in its narrowest cell, for equal areas.", "r²SCAN+rVV10": 0.049, "r²SCAN": 0.04, "PBEsol": 0.049, "LDA": 0.059, "HSE06": 0.037}, {"member": "a proton bound to O, with a charge of +1", "note": "In 6 of the 13 states, which are marked below, the proton has left the named anion, or the proton is hopping between two oxygens. Their energies include that hop, so no binding, barrier or difference between the domains is given that would rest on them. A free wall's step shifts one domain by 0.6 Å against the other. The fixed cell hinders that, which favours places midway through a step. The clean barrier in this cell is 11% below that of the same wall in its narrowest cell, for equal areas. Band 2 has more humps than its images resolve, so a lower form or path may have been missed.", "r²SCAN+rVV10": 0.03, "r²SCAN": 0.028, "PBEsol": 0.025, "LDA": 0.022, "HSE06": 0.026}, {"member": "a vacancy of O, neutral", "note": "A free wall's step shifts one domain by 0.6 Å against the other. The fixed cell hinders that, which favours places midway through a step. The clean barrier in this cell is 11% below that of the same wall in its narrowest cell, for equal areas.", "r²SCAN+rVV10": -0.024, "r²SCAN": -0.022, "PBEsol": -0.023, "LDA": -0.032, "HSE06": -0.022}], "agreement": {"margin": 0.02, "all methods": {"on_each_member's_sign": {"agree": 3, "disagree": 0}, "on_each_pair's_order": {"agree": 2, "disagree": 0, "too_close_to_tell": 1}}, "r²SCAN against r²SCAN+rVV10": {"on_each_member's_sign": {"agree": 3, "disagree": 0}, "on_each_pair's_order": {"agree": 2, "disagree": 0, "too_close_to_tell": 1}, "mean_difference": -0.003, "mean_absolute_difference_as_percent_of_the_mean_size": 12.6, "mean_absolute_difference_in_changes_between_members_as_percent_of_their_mean_size": 15.1}, "PBEsol against r²SCAN+rVV10": {"on_each_member's_sign": {"agree": 3, "disagree": 0}, "on_each_pair's_order": {"agree": 2, "disagree": 0, "too_close_to_tell": 1}, "mean_difference": -0.00133, "mean_absolute_difference_as_percent_of_the_mean_size": 5.8, "mean_absolute_difference_in_changes_between_members_as_percent_of_their_mean_size": 8.2}, "LDA against r²SCAN+rVV10": {"on_each_member's_sign": {"agree": 3, "disagree": 0}, "on_each_pair's_order": {"agree": 2, "disagree": 0, "too_close_to_tell": 1}, "mean_difference": -0.002, "mean_absolute_difference_as_percent_of_the_mean_size": 25.2, "mean_absolute_difference_in_changes_between_members_as_percent_of_their_mean_size": 24.7}, "HSE06 against r²SCAN+rVV10": {"on_each_member's_sign": {"agree": 3, "disagree": 0}, "on_each_pair's_order": {"agree": 2, "disagree": 0, "too_close_to_tell": 1}, "mean_difference": -0.00467, "mean_absolute_difference_as_percent_of_the_mean_size": 17.5, "mean_absolute_difference_in_changes_between_members_as_percent_of_their_mean_size": 19.2}}}, {"quantity": "the highest climb to pass the defect, in the harder direction, less the clean wall's barrier, in eV", "methods_and_checks": ["Plane-wave PAW DFT at 0 K in the DFT code. The structures are r²SCAN+rVV10's, and the other methods are single points on those, scaled to their own lattices. These barriers are for a periodic cell, and none has been checked against a measurement. In AlN eight defects' effects on one changed by 100% of their mean size, on average, in a cell of twice the area."], "members": [{"member": "N in place of O, with a charge of −1", "note": "A free wall's step shifts one domain by 0.6 Å against the other. The fixed cell hinders that, which favours places midway through a step. The clean barrier in this cell is 11% below that of the same wall in its narrowest cell, for equal areas.", "r²SCAN+rVV10": 0.136, "r²SCAN": 0.133, "PBEsol": 0.12, "LDA": 0.123, "HSE06": 0.117}, {"member": "a vacancy of O, neutral", "note": "A free wall's step shifts one domain by 0.6 Å against the other. The fixed cell hinders that, which favours places midway through a step. The clean barrier in this cell is 11% below that of the same wall in its narrowest cell, for equal areas.", "r²SCAN+rVV10": 0.11, "r²SCAN": 0.101, "PBEsol": 0.105, "LDA": 0.114, "HSE06": 0.093}, {"member": "a vacancy of O, with a charge of +2", "note": "The potential steps by 0.03 V at the wall, and the periodic cell distorts that, which can move this charged defect's energies by about 0.03 eV. From 1 of its places all or part of the flat wall leant or moved, as it relaxed or in the search for lower forms. A free wall's step shifts one domain by 0.6 Å against the other. The fixed cell hinders that, which favours places midway through a step. The clean barrier in this cell is 11% below that of the same wall in its narrowest cell, for equal areas.", "r²SCAN+rVV10": 0.587, "r²SCAN": 0.579, "PBEsol": 0.531, "LDA": 0.56, "HSE06": 0.542}], "agreement": {"margin": 0.02, "all methods": {"on_each_member's_sign": {"agree": 3, "disagree": 0}, "on_each_pair's_order": {"agree": 2, "disagree": 0, "too_close_to_tell": 1}}, "r²SCAN against r²SCAN+rVV10": {"on_each_member's_sign": {"agree": 3, "disagree": 0}, "on_each_pair's_order": {"agree": 3, "disagree": 0}, "mean_difference": -0.00667, "mean_absolute_difference_as_percent_of_the_mean_size": 2.4, "mean_absolute_difference_in_changes_between_members_as_percent_of_their_mean_size": 1.3}, "PBEsol against r²SCAN+rVV10": {"on_each_member's_sign": {"agree": 3, "disagree": 0}, "on_each_pair's_order": {"agree": 2, "disagree": 0, "too_close_to_tell": 1}, "mean_difference": -0.0257, "mean_absolute_difference_as_percent_of_the_mean_size": 9.2, "mean_absolute_difference_in_changes_between_members_as_percent_of_their_mean_size": 10.7}, "LDA against r²SCAN+rVV10": {"on_each_member's_sign": {"agree": 3, "disagree": 0}, "on_each_pair's_order": {"agree": 2, "disagree": 0, "too_close_to_tell": 1}, "mean_difference": -0.012, "mean_absolute_difference_as_percent_of_the_mean_size": 5.3, "mean_absolute_difference_in_changes_between_members_as_percent_of_their_mean_size": 6.5}, "HSE06 against r²SCAN+rVV10": {"on_each_member's_sign": {"agree": 3, "disagree": 0}, "on_each_pair's_order": {"agree": 3, "disagree": 0}, "mean_difference": -0.027, "mean_absolute_difference_as_percent_of_the_mean_size": 9.7, "mean_absolute_difference_in_changes_between_members_as_percent_of_their_mean_size": 5.9}}}]}